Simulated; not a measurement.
{"formula": "AgAlMo2O8", "space_group": "C2/c", "property": "effective masses", "method": {"name": "r²SCAN without spin–orbit coupling or phonons, as the bare bands' conductivity masses, averaged over each edge's carriers at 300 K", "program": "The DFT code and BoltzTraP2 26.3.1"}, "notes": ["A carrier's mass is the harmonic mean over directions.", "The distance to the next band is the least at one k-point, among the states within 0.1 eV of the edge.", "Coordinates of k are in the reciprocal axes of the conventional cell.", "The remaining notes are on the crystal's structure and ground state.", "r²SCAN puts Cu's and Ag's filled d levels too high, so such a compound's gap is typically 0.8 to 1.5 eV too narrow, and can close."], "caution": "Some of these results are doubtful; see the notes after them.", "values": {"electron_mass_mₑ": 3.6, "electron_masses_by_direction_mₑ": {"along b": 2.7, "at 25° from the normal to the bc plane": 2.8, "at 10° from [10−1]": 9.5}, "electron_density_of_states_mass_mₑ": 6.3, "effective_density_of_conduction_states_at_300_K_per_cm3": 4e+20, "conduction_bottom_at": "near k = (0.84, 0, 0.18)", "distance_to_the_next_conduction_band_eV": 0.0, "hole_mass_mₑ": 10, "hole_masses_by_direction_mₑ": {"at 15° from [101]": 6.3, "along b": 13, "at 4° from [10−1]": 18}, "hole_density_of_states_mass_mₑ": 14, "effective_density_of_valence_states_at_300_K_per_cm3": 1.3e+21, "valence_top_at": "near k = (1, 0.28, 0)", "distance_to_the_next_valence_band_eV": 0.0}, "structure": {"cell": {"a": 9.641, "b": 5.172, "c": 13.609, "beta": 90.34}, "sites": [["Ag", "4e", 0, 0.0703, 0.25], ["Al", "4a", 0, 0, 0], ["Mo", "8f", 0.1732, 0.4637, 0.885], ["O", "8f", 0.0675, 0.1753, 0.8871], ["O", "8f", 0.0983, 0.3022, 0.4622], ["O", "8f", 0.1541, 0.107, 0.0743], ["O", "8f", 0.1736, 0.4079, 0.2681]], "relaxed_in": "r²SCAN", "starting_structure": "a guess, made by putting other elements into another crystal's structure, and relaxing or resizing it with learned potentials"}, "ground_state": {"method": "r²SCAN", "program": "dft", "energy_above_hull_meV_per_atom": 1, "magnetic_order": "none"}, "notes_on_the_results": {"notes": ["A check of the slopes at some points suggests that the interpolation makes the holes about 8% too heavy."], "on_the_method": {"known_error": "We have no test on bands as narrow as its electrons' and holes', whose masses depend strongly on the functional, and whose real carriers often hop as small polarons."}}, "run_times": {"this_property": ["r²SCAN single point with band energies, 5 runs (24 atoms, 30 k-points): from 11 s (bands at 57 k-points) to 48 s (bands at 320 k-points) on 16 vCPUs (AMD EPYC), summing to 2.5 min.", "r²SCAN single point with band energies (24 atoms, 30 k-points, bands at 2 k-points): 12 s on 4 vCPUs (AMD EPYC).", "BoltzTraP2, band interpolation and Boltzmann transport (24 atoms, 14 bands, 438 irreducible k-points): 11 s on 4 vCPUs (Intel Xeon).", "Together these used 41 vCPU-minutes."]}}